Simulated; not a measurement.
{"series": "Selective deposition: MoCl₅ [molybdenum pentachloride] on a layer of BuCCH [1-hexyne] on each surface", "what_changes": "the surface", "about": "These values are gathered from the members' own records, and the series may have further members that aren't given here. A pair of members is compared in the methods that have both. The methods disagree on it if two put it in opposite orders, each by more than any stated margin, and it's otherwise too close to tell if one is within that margin. Signs are counted likewise. A percentage is null where the mean size is within the margin. Agreement between methods doesn't show that they're right.", "quantities": [{"quantity": "the whole precursor's adsorption energy on the full layer, in eV", "methods_and_checks": ["Plane-wave PAW DFT on slabs in the DFT code. Learned potentials proposed the structures, r²SCAN+rVV10 converged them, and any other method is a single point on those. Energies have no zero-point terms. Each member has the fastest of its searched reactions, by transition-state theory at 250 °C and 10 Pa, so the sort can change along the series. A product can fall back until its by-product leaves, or until a further step uses it up, which is assumed to take a second. An H atom that splits off an arriving molecule on a metal is assumed not to return. The layer is one packing in a small periodic cell, on an ideal slab, and a missing molecule repeats in every cell. A real layer has a range of gaps, and boundaries and dirt, and can spread aside to make room. A co-reactant can also change it, as by hydrolysing a silane's remaining ligands. So these numbers don't say whether a real film grows. No barrier in a layer has been checked against a measurement. Forty cases on layers were searched again, from another seed and with twice the effort. In r²SCAN+rVV10, 76 bound states moved by 0.06 eV on average (5% of the binding), and three were lower by 0.2 to 0.9 eV. 126 reactions' tops moved by 0.15 eV (13% of their mean distance from the gas's level): 12 were lower by 0.2 to 1.3 eV, and 14 higher by 0.2 to 1.0. So the fastest rate at 250 °C moved over a hundredfold on 17 of 75 faces. Both searches share their potentials and their rules for sites, and can miss the same path. These are calculated steps on ideal slabs, and no forecast of whether or where a film grows, even where the methods agree. A rule that we built on such steps called 22 of 50 published cases of selective deposition rightly (44%), where always saying “no selectivity” gets 25."], "members": [{"member": "bare Mo(110)", "note": "It's held by a transfer of charge, with no bond, and so this depends on its coverage.", "r²SCAN+rVV10": -1.12, "rev-vdW-DF2": -0.92, "optB88-vdW": -1.15}, {"member": "bare TiN(100)", "note": "It binds more strongly beyond a barrier to its entry. It's held by a transfer of charge, with no bond, and so this depends on its coverage.", "r²SCAN+rVV10": -1.23, "rev-vdW-DF2": -0.96, "optB88-vdW": -1.21}, {"member": "bare W(110)", "note": "It's held by a transfer of charge, with no bond, and so this depends on its coverage.", "r²SCAN+rVV10": -1.22, "rev-vdW-DF2": -0.95, "optB88-vdW": -1.21}], "agreement": {"margin": 0.1, "all methods": {"on_each_member's_sign": {"agree": 3, "disagree": 0}, "on_each_pair's_order": {"agree": 0, "disagree": 0, "too_close_to_tell": 3}}, "rev-vdW-DF2 against r²SCAN+rVV10": {"on_each_member's_sign": {"agree": 3, "disagree": 0}, "on_each_pair's_order": {"agree": 0, "disagree": 0, "too_close_to_tell": 3}, "mean_difference": 0.247, "mean_absolute_difference_as_percent_of_the_mean_size": 20.7, "mean_absolute_difference_in_changes_between_members_as_percent_of_their_mean_size": null}, "optB88-vdW against r²SCAN+rVV10": {"on_each_member's_sign": {"agree": 3, "disagree": 0}, "on_each_pair's_order": {"agree": 0, "disagree": 0, "too_close_to_tell": 3}, "mean_difference": 0.0, "mean_absolute_difference_as_percent_of_the_mean_size": 1.7, "mean_absolute_difference_in_changes_between_members_as_percent_of_their_mean_size": null}}}, {"quantity": "the energy of the fastest reaction's top on the full layer, from the reactants, in eV", "methods_and_checks": ["Plane-wave PAW DFT on slabs in the DFT code. Learned potentials proposed the structures, r²SCAN+rVV10 converged them, and any other method is a single point on those. Energies have no zero-point terms. Each member has the fastest of its searched reactions, by transition-state theory at 250 °C and 10 Pa, so the sort can change along the series. A product can fall back until its by-product leaves, or until a further step uses it up, which is assumed to take a second. An H atom that splits off an arriving molecule on a metal is assumed not to return. The layer is one packing in a small periodic cell, on an ideal slab, and a missing molecule repeats in every cell. A real layer has a range of gaps, and boundaries and dirt, and can spread aside to make room. A co-reactant can also change it, as by hydrolysing a silane's remaining ligands. So these numbers don't say whether a real film grows. No barrier in a layer has been checked against a measurement. Forty cases on layers were searched again, from another seed and with twice the effort. In r²SCAN+rVV10, 76 bound states moved by 0.06 eV on average (5% of the binding), and three were lower by 0.2 to 0.9 eV. 126 reactions' tops moved by 0.15 eV (13% of their mean distance from the gas's level): 12 were lower by 0.2 to 1.3 eV, and 14 higher by 0.2 to 1.0. So the fastest rate at 250 °C moved over a hundredfold on 17 of 75 faces. Both searches share their potentials and their rules for sites, and can miss the same path. These are calculated steps on ideal slabs, and no forecast of whether or where a film grows, even where the methods agree. A rule that we built on such steps called 22 of 50 published cases of selective deposition rightly (44%), where always saying “no selectivity” gets 25."], "members": [{"member": "bare Mo(110)", "note": "MoCl₅ → MoCl₄* + Cl*. Its top is a constrained structure, and no saddle.", "r²SCAN+rVV10": 1.99, "rev-vdW-DF2": 2.78, "optB88-vdW": 2.63}, {"member": "bare TiN(100)", "note": "MoCl₅ → MoCl₄* + Cl*. Its top is a constrained structure, and no saddle. Somewhere on its path inhibitors have moved across the face, with no barrier calculated for that.", "r²SCAN+rVV10": -0.43, "rev-vdW-DF2": 0.23, "optB88-vdW": -0.1}, {"member": "bare W(110)", "note": "MoCl₅ → MoCl₄* + Cl*.", "r²SCAN+rVV10": 0.38, "rev-vdW-DF2": 0.82, "optB88-vdW": 0.88}], "agreement": {"margin": 0.1, "all methods": {"on_each_member's_sign": {"agree": 2, "disagree": 1}, "on_each_pair's_order": {"agree": 3, "disagree": 0}}, "rev-vdW-DF2 against r²SCAN+rVV10": {"on_each_member's_sign": {"agree": 2, "disagree": 1}, "on_each_pair's_order": {"agree": 3, "disagree": 0}, "mean_difference": 0.63, "mean_absolute_difference_as_percent_of_the_mean_size": 67.5, "mean_absolute_difference_in_changes_between_members_as_percent_of_their_mean_size": 14.5}, "optB88-vdW against r²SCAN+rVV10": {"on_each_member's_sign": {"agree": 2, "disagree": 0, "too_close_to_tell": 1}, "on_each_pair's_order": {"agree": 3, "disagree": 0}, "mean_difference": 0.49, "mean_absolute_difference_as_percent_of_the_mean_size": 52.5, "mean_absolute_difference_in_changes_between_members_as_percent_of_their_mean_size": 12.8}}}, {"quantity": "the whole precursor's adsorption energy on the layer with one molecule missing, in eV", "methods_and_checks": ["Plane-wave PAW DFT on slabs in the DFT code. Learned potentials proposed the structures, r²SCAN+rVV10 converged them, and any other method is a single point on those. Energies have no zero-point terms. Each member has the fastest of its searched reactions, by transition-state theory at 250 °C and 10 Pa, so the sort can change along the series. A product can fall back until its by-product leaves, or until a further step uses it up, which is assumed to take a second. An H atom that splits off an arriving molecule on a metal is assumed not to return. The layer is one packing in a small periodic cell, on an ideal slab, and a missing molecule repeats in every cell. A real layer has a range of gaps, and boundaries and dirt, and can spread aside to make room. A co-reactant can also change it, as by hydrolysing a silane's remaining ligands. So these numbers don't say whether a real film grows. No barrier in a layer has been checked against a measurement. Forty cases on layers were searched again, from another seed and with twice the effort. In r²SCAN+rVV10, 76 bound states moved by 0.06 eV on average (5% of the binding), and three were lower by 0.2 to 0.9 eV. 126 reactions' tops moved by 0.15 eV (13% of their mean distance from the gas's level): 12 were lower by 0.2 to 1.3 eV, and 14 higher by 0.2 to 1.0. So the fastest rate at 250 °C moved over a hundredfold on 17 of 75 faces. Both searches share their potentials and their rules for sites, and can miss the same path. These are calculated steps on ideal slabs, and no forecast of whether or where a film grows, even where the methods agree. A rule that we built on such steps called 22 of 50 published cases of selective deposition rightly (44%), where always saying “no selectivity” gets 25."], "members": [{"member": "bare Mo(110)", "note": "It binds more strongly beyond a barrier to its entry. It's held by a transfer of charge, with no bond, and so this depends on its coverage.", "r²SCAN+rVV10": -1.4, "rev-vdW-DF2": -1.06, "optB88-vdW": -1.35}, {"member": "bare TiN(100)", "note": "It's held by a transfer of charge, with no bond, and so this depends on its coverage.", "r²SCAN+rVV10": -1.69, "rev-vdW-DF2": -1.29, "optB88-vdW": -1.6}, {"member": "bare W(110)", "note": "It's held by a transfer of charge, with no bond, and so this depends on its coverage.", "r²SCAN+rVV10": -1.33, "rev-vdW-DF2": -1.0, "optB88-vdW": -1.31}], "agreement": {"margin": 0.1, "all methods": {"on_each_member's_sign": {"agree": 3, "disagree": 0}, "on_each_pair's_order": {"agree": 2, "disagree": 0, "too_close_to_tell": 1}}, "rev-vdW-DF2 against r²SCAN+rVV10": {"on_each_member's_sign": {"agree": 3, "disagree": 0}, "on_each_pair's_order": {"agree": 2, "disagree": 0, "too_close_to_tell": 1}, "mean_difference": 0.357, "mean_absolute_difference_as_percent_of_the_mean_size": 24.2, "mean_absolute_difference_in_changes_between_members_as_percent_of_their_mean_size": 19.4}, "optB88-vdW against r²SCAN+rVV10": {"on_each_member's_sign": {"agree": 3, "disagree": 0}, "on_each_pair's_order": {"agree": 2, "disagree": 0, "too_close_to_tell": 1}, "mean_difference": 0.0533, "mean_absolute_difference_as_percent_of_the_mean_size": 3.6, "mean_absolute_difference_in_changes_between_members_as_percent_of_their_mean_size": 19.4}}}, {"quantity": "the energy of the fastest reaction's top on the layer with one molecule missing, from the reactants, in eV", "methods_and_checks": ["Plane-wave PAW DFT on slabs in the DFT code. Learned potentials proposed the structures, r²SCAN+rVV10 converged them, and any other method is a single point on those. Energies have no zero-point terms. Each member has the fastest of its searched reactions, by transition-state theory at 250 °C and 10 Pa, so the sort can change along the series. A product can fall back until its by-product leaves, or until a further step uses it up, which is assumed to take a second. An H atom that splits off an arriving molecule on a metal is assumed not to return. The layer is one packing in a small periodic cell, on an ideal slab, and a missing molecule repeats in every cell. A real layer has a range of gaps, and boundaries and dirt, and can spread aside to make room. A co-reactant can also change it, as by hydrolysing a silane's remaining ligands. So these numbers don't say whether a real film grows. No barrier in a layer has been checked against a measurement. Forty cases on layers were searched again, from another seed and with twice the effort. In r²SCAN+rVV10, 76 bound states moved by 0.06 eV on average (5% of the binding), and three were lower by 0.2 to 0.9 eV. 126 reactions' tops moved by 0.15 eV (13% of their mean distance from the gas's level): 12 were lower by 0.2 to 1.3 eV, and 14 higher by 0.2 to 1.0. So the fastest rate at 250 °C moved over a hundredfold on 17 of 75 faces. Both searches share their potentials and their rules for sites, and can miss the same path. These are calculated steps on ideal slabs, and no forecast of whether or where a film grows, even where the methods agree. A rule that we built on such steps called 22 of 50 published cases of selective deposition rightly (44%), where always saying “no selectivity” gets 25."], "members": [{"member": "bare Mo(110)", "note": "MoCl₅ → MoCl₅*, between the inhibitors. Its top is a constrained structure, and no saddle.", "r²SCAN+rVV10": -0.83, "rev-vdW-DF2": -0.26, "optB88-vdW": -0.66}, {"member": "bare TiN(100)", "note": "MoCl₅ → MoCl₄* + Cl*. Its top is a constrained structure, and no saddle. Somewhere on its path inhibitors have moved across the face, with no barrier calculated for that. Somewhere on its path other bonds changed too, or an inhibitor was pushed up.", "r²SCAN+rVV10": -1.34, "rev-vdW-DF2": -0.71, "optB88-vdW": -1.01}, {"member": "bare W(110)", "note": "MoCl₅ → MoCl₄* + Cl*. Somewhere on its path inhibitors have moved across the face, with no barrier calculated for that. Somewhere on its path other bonds changed too, or an inhibitor was pushed up.", "r²SCAN+rVV10": -0.87, "rev-vdW-DF2": -0.81, "optB88-vdW": -0.69}], "agreement": {"margin": 0.1, "all methods": {"on_each_member's_sign": {"agree": 3, "disagree": 0}, "on_each_pair's_order": {"agree": 1, "disagree": 0, "too_close_to_tell": 2}}, "rev-vdW-DF2 against r²SCAN+rVV10": {"on_each_member's_sign": {"agree": 3, "disagree": 0}, "on_each_pair's_order": {"agree": 1, "disagree": 0, "too_close_to_tell": 2}, "mean_difference": 0.42, "mean_absolute_difference_as_percent_of_the_mean_size": 41.4, "mean_absolute_difference_in_changes_between_members_as_percent_of_their_mean_size": 111.8}, "optB88-vdW against r²SCAN+rVV10": {"on_each_member's_sign": {"agree": 3, "disagree": 0}, "on_each_pair's_order": {"agree": 2, "disagree": 0, "too_close_to_tell": 1}, "mean_difference": 0.227, "mean_absolute_difference_as_percent_of_the_mean_size": 22.4, "mean_absolute_difference_in_changes_between_members_as_percent_of_their_mean_size": 31.4}}}]}